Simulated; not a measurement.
{"series": "Adsorption of the compounds MCl3 on a free monolayer of MoS₂, beyond DFT", "what_changes": "the central atom M", "about": "These values are gathered from the members' own records, and the series may have further members that aren't given here. A pair of members is compared in the methods that have both. The methods disagree on it if two put it in opposite orders, each by more than any stated margin, and it's otherwise too close to tell if one is within that margin. Signs are counted likewise. A percentage is null where the mean size is within the margin. Agreement between methods doesn't show that they're right.", "quantities": [{"quantity": "adsorption energy, in eV", "methods_and_checks": ["Plane-wave PAW DFT, with one adsorbate in a periodic slab's cell. A learned potential proposed the poses, r²SCAN+rVV10 relaxed the best, and the other functionals took its lowest structure, which they relaxed again on metals and left as it was elsewhere, so another form may be lower in them. Each value is for the lowest structure found in which the adsorbate stays whole, counted from the clean slab and the free adsorbate, and is negative for binding. A member that reacted in every start, or in effect in its lowest structure, is missing. Reactions weren't searched for and no barrier was calculated, so a member with no remark on a lower product may be only metastable too. Members can also differ in their cell, as each one's coverage shows, and unlike surfaces in their slab's thickness and in how fully they're ended. The methods beyond DFT are single points on r²SCAN+rVV10's structures. The RPA takes the whole slab and PBEsol's orbitals, and rSE adds renormalised single excitations. A CCSD(T)-corrected value is RPA+rSE's on the slab, or failing that r²SCAN+rVV10's, plus CCSD(T)'s difference from it on a capped cluster."], "members": [{"member": "BCl3", "note": "0.7 per nm²; no bond to the surface; in r²SCAN+rVV10 its class is unchecked against measurements; in RPA+rSE its class is unchecked against measurements", "RPA+rSE": -0.35, "RPA": -0.31, "r²SCAN+rVV10": -0.36, "rev-vdW-DF2": -0.35, "RPBE-D3": -0.38, "HSE06-D3": -0.54, "ωB97M-V": -0.44}, {"member": "AlCl3", "note": "0.7 per nm²; Al bonded to the surface's S at 2.52 Å; counted from the monomer, though its vapour can be largely dimers; in r²SCAN+rVV10 its class is unchecked against measurements; in RPA+rSE its class is unchecked against measurements", "RPA+rSE": -0.78, "RPA": -0.59, "r²SCAN+rVV10": -0.75, "rev-vdW-DF2": -0.71, "RPBE-D3": -0.81, "HSE06-D3": -1.09, "ωB97M-V": -0.8}], "agreement": {"margin": 0.05, "all methods": {"on_each_member's_sign": {"agree": 2, "disagree": 0}, "on_each_pair's_order": {"agree": 1, "disagree": 0}}, "RPA against RPA+rSE": {"on_each_member's_sign": {"agree": 2, "disagree": 0}, "on_each_pair's_order": {"agree": 1, "disagree": 0}, "mean_difference": 0.115, "mean_absolute_difference_as_percent_of_the_mean_size": 20.4, "mean_absolute_difference_in_changes_between_members_as_percent_of_their_mean_size": 34.9}, "r²SCAN+rVV10 against RPA+rSE": {"on_each_member's_sign": {"agree": 2, "disagree": 0}, "on_each_pair's_order": {"agree": 1, "disagree": 0}, "mean_difference": 0.01, "mean_absolute_difference_as_percent_of_the_mean_size": 3.5, "mean_absolute_difference_in_changes_between_members_as_percent_of_their_mean_size": 9.3}, "rev-vdW-DF2 against RPA+rSE": {"on_each_member's_sign": {"agree": 2, "disagree": 0}, "on_each_pair's_order": {"agree": 1, "disagree": 0}, "mean_difference": 0.035, "mean_absolute_difference_as_percent_of_the_mean_size": 6.2, "mean_absolute_difference_in_changes_between_members_as_percent_of_their_mean_size": 16.3}, "RPBE-D3 against RPA+rSE": {"on_each_member's_sign": {"agree": 2, "disagree": 0}, "on_each_pair's_order": {"agree": 1, "disagree": 0}, "mean_difference": -0.03, "mean_absolute_difference_as_percent_of_the_mean_size": 5.3, "mean_absolute_difference_in_changes_between_members_as_percent_of_their_mean_size": 0.0}, "HSE06-D3 against RPA+rSE": {"on_each_member's_sign": {"agree": 2, "disagree": 0}, "on_each_pair's_order": {"agree": 1, "disagree": 0}, "mean_difference": -0.25, "mean_absolute_difference_as_percent_of_the_mean_size": 44.2, "mean_absolute_difference_in_changes_between_members_as_percent_of_their_mean_size": 27.9}, "ωB97M-V against RPA+rSE": {"on_each_member's_sign": {"agree": 2, "disagree": 0}, "on_each_pair's_order": {"agree": 1, "disagree": 0}, "mean_difference": -0.055, "mean_absolute_difference_as_percent_of_the_mean_size": 9.7, "mean_absolute_difference_in_changes_between_members_as_percent_of_their_mean_size": 16.3}}}]}